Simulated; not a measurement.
{"formula": "CuTiPSe5", "space_group": "P-1", "property": "orbital make-up of the electronic states", "method": {"name": "r²SCAN+rVV10, with Löwdin's projections of the states", "program": "our DFT code", "known_error": "In our tests on 61 crystals, our DFT code and VASP agreed within 0.05 eV on a centre and 1 point on a share nine times in ten, but another choice of orbitals often changes a share by 10 to 60% of itself, and typically moves a centre by 0.1 eV, or by 0.3 for an early metal's d and 0.7 for a metal's p."}, "notes": ["Our DFT code projects the states on free atoms' orbitals, made orthogonal by Löwdin's method, and our own script averages over energy, so counts and shares are approximate.", "A shell's centre is the mean energy of the middle 80% of its filled states, over all its element's atoms, and its marks are the means around their 10% and 90% points. Its count includes its share of the bonds, so a formally empty shell has one too.", "Energies are from the valence-band top, and states are counted down to −12 eV, or −17 for Ti 3d, P 3p and Se 4p. A shell may have gaps between its marks, so its centre is a mean and needn't be a level. Weight in a distant band can pull a mark far out, and the centre too.", "The shares of the highest filled and the lowest empty state are means over any states that are degenerate with them. Those within 0.3 eV can differ, since a flatter band nearby can outweigh that state.", "The rest of the states lies in shells that aren't named, such as most elements' outer s, or in no orbital, as between the atoms. Most metals' empty p shells aren't projected on, so their neighbours' counts and shares take in part of that weight.", "These states are calculated without spin–orbit coupling, which would split Se 4p.", "The remaining notes are on the crystal's structure and ground state.", "r²SCAN+rVV10 puts Cu's and Ag's filled d levels too high, so such a compound's gap is typically 0.6 to 1.1 eV too narrow, and can close."], "structure": {"cell": {"a": 7.29, "b": 7.202, "c": 15.276, "alpha": 78.32, "beta": 89.96, "gamma": 76.75}, "sites": [["Cu", "2i", 0.0355, 0.3471, 0.3714], ["Cu", "2i", 0.447, 0.732, 0.8628], ["Ti", "2i", 0.2256, 0.4997, 0.4998], ["Ti", "2i", 0.2727, 0.5028, 0.9999], ["P", "2i", 0.0649, 0.2148, 0.1554], ["P", "2i", 0.4636, 0.6578, 0.6478], ["Se", "2i", 0.0088, 0.4596, 0.8848], ["Se", "2i", 0.0616, 0.2289, 0.529], ["Se", "2i", 0.0925, 0.0806, 0.2943], ["Se", "2i", 0.1534, 0.8667, 0.9257], ["Se", "2i", 0.2516, 0.5549, 0.3283], ["Se", "2i", 0.275, 0.4438, 0.6717], ["Se", "2i", 0.3191, 0.1395, 0.0716], ["Se", "2i", 0.4122, 0.8996, 0.7113], ["Se", "2i", 0.4393, 0.7597, 0.4997], ["Se", "2i", 0.4754, 0.612, 0.1003]], "relaxed_in": "r²SCAN+rVV10", "starting_structure": "a guess, made by putting other elements into another crystal's structure, and relaxing or resizing it with learned potentials"}, "values": {"filled_shells": {"Cu 3d": {"electrons_per_atom": 9.7, "centre_eV": -2.53, "lower_mark_eV": -3.8, "upper_mark_eV": -1.1}, "Ti 3d": {"electrons_per_atom": 2.7, "centre_eV": -2.68, "lower_mark_eV": -7.0, "upper_mark_eV": -1.0}, "P 3p": {"electrons_per_atom": 2.9, "centre_eV": null, "lower_mark_eV": null, "upper_mark_eV": -3.4}, "Se 4p": {"electrons_per_atom": 4.4, "centre_eV": -3.12, "lower_mark_eV": -6.0, "upper_mark_eV": -0.9}}, "shares_within_0.3_eV_of_the_valence_band_top_percent": {"Se 4p": 81, "Cu 3d": 10, "Ti 3d": 3, "P 3p": 3, "the rest": 3}, "shares_within_0.3_eV_of_the_conduction_band_bottom_percent": {"Ti 3d": 83, "Se 4p": 12, "Cu 3d": 1, "the rest": 4}, "shares_of_the_highest_filled_state_percent": {"Se 4p": 81, "Cu 3d": 9, "P 3p": 3, "Ti 3d": 3, "the rest": 3}, "shares_of_the_lowest_empty_state_percent": {"Ti 3d": 86, "Se 4p": 9, "Cu 3d": 1, "the rest": 4}}, "ground_state": {"method": "r²SCAN+rVV10", "program": "our DFT code", "energy_above_hull_meV_per_atom": 0, "magnetic_order": "none"}, "notes_on_the_results": {"notes": ["Part of P 3p lies far down, among the s bands, which pull its lower mark down to −13.7 eV, and can pull its centre too, which comes out at −7.08 eV, so neither is given as a value."]}, "run_times": {"this_property": ["Our DFT code, r²SCAN+rVV10 single point with density of states (32 atoms, 60 k-points, 256-point k-mesh for the density of states): 5.3 min on 16 vCPUs (AMD EPYC)."]}}